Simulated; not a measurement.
{"film": "amorphous In–Ga–Zn oxide (In:Ga:Zn = 1:2:1)", "defect": "two H in an oxygen vacancy", "series": "Pairs of H in oxygen vacancies in amorphous In–Ga–Zn oxide (In:Ga:Zn = 1:2:1), from site to site", "method": "Plane-wave PAW DFT in our DFT code, at the one k-point (¼, ¼, ¼) and at the film's own fixed lattice. r²SCAN found the structures, with the middle of a smooth cutoff at 330 eV in the searches and then at 540 eV. HSE06, DD-PBE0 and HISS are single points at those structures, at 510 eV. DD-PBE0 has 1/ε∞ = 0.287 of exact exchange, by the film's calculated ε∞, and HISS is a double range-separated hybrid. An even number of electrons was relaxed without spin, and then tested for a lower magnetic state in r²SCAN, but in the hybrids only at saddles with a narrow gap. \"HSE06, relaxed\" is no single point, but has each structure converged again in HSE06. At each charge DFT relaxed starting structures about the site, and for a full shell that stayed there a learned potential proposed more. The lowest form at the site was taken, which needn't be the lowest in the cell. Where hops were searched, it then settled, step by step, into any lower minimum that it reaches with its electrons kept, either over less than 0.2 eV or, if that minimum is no hop away, by a way no higher than its lowest hop. Values are for the settled form unless they say otherwise. At charge 0 only forms with both H on metals were searched, and others may lie lower. At +2, which was searched less widely, the pair is H₂, or one H on metal with a hydroxyl near it. A hop moves an O or H by over 1.5 Å to another site, or changes what an H is bonded to. It keeps any trapped electrons at every minimum and saddle on its way, and in r²SCAN has a barrier back of at least 0.15 eV. Its barrier is r²SCAN's highest saddle over the start, with no zero-point energy or correction for images. Where it has several, those within 0.1 eV of that one were tested too, and some lower ones, as where its prefactor is large. Its rate adds the waiting time over any of them that lengthens the wait by a quarter or more in some method. An untested one may still be the slowest. A rate is along that one way, and counts no time in any minimum but the start. A hop's end may fall further. A single hop may be undone, so these aren't the activation energies of diffusion. Climbing-image nudged elastic bands (NEBs) ran towards the likeliest neighbouring minima. A saddle was sought at each hump, and any that converged was relaxed down both sides, until saddles, or NEBs with no hump, joined the two ends, or a few rounds had run. The lowest hops found are given, with each sort of end in turn. Rates are from harmonic transition-state theory with quantum modes and no thermal expansion, times Skodje and Truhlar's tunnelling factor for a parabolic barrier. A prefactor is one saddle's rate divided by exp(−barrier/kT), so it includes the zero-point energy, which the barrier leaves out. Every method's rate has r²SCAN's prefactor, in which any other mode within 15 cm⁻¹ of zero counts as 15. The modes are the whole cell's, at the lower cutoff. Structures and charges are r²SCAN's. In, Ga and Zn count as bonded to O within 2.65, 2.35 and 2.5 Å, and to H within 2.45, 2.2 and 2.25. A bond to O is broken or made if it passes that by 0.15 Å on both sides. Coordinates are in Å from the O, the vacant site, the H or the middle of two H.", "film's_making": "The film is modelled by 8 cubic, periodic and stoichiometric cells of 171 atoms, with no surface and no hydrogen of their own. A learned potential cooled each from a melt, at 10 K/ps from 1,900 to 700 K, at no pressure. r²SCAN relaxed the cells to zero pressure, though a cube keeps a shear stress of about 1 GPa, and aged them: it put a vacancy (neutral, and +2) or a proton at each O, or a hydride beside each metal atom, relaxed, undid that and relaxed again, and kept any form that was over 0.04 eV lower with no O–O or metal–metal bond. A wider search can still find lower ones. A sputtered or ALD film isn't made so, and its structure may differ.", "known_errors": "At 34 sites r²SCAN's search was repeated with twice the effort and another seed. Of their 50 lowest barriers, 37 stayed within 0.05 eV. The rest moved by a median of 24%, and three several-fold, mostly as the defect began in another form. At the full cutoff and with opposite finite differences, 12 hops' r²SCAN prefactors moved by 0.08 of a decade (root mean square; 20%), but the harmonic approximation itself wasn't tested. Converged again in cells eight times as large, in r²SCAN at the lower cutoff, 61 barriers moved by 0.10 eV (root mean square; 12% of their mean), and most where the defect rearranges the film widely. Nine more had saddles whose filled level lay over r²SCAN's conduction edge or within 0.3 eV of it, and at least four of those ionised. Even with their electrons kept at the defect, the nine fell by 25% on average (17% in HSE06 at those structures), and two by over 75%. At the same structures, 31 r²SCAN barriers differed in VASP by 0.05 eV (root mean square; 6%). Against the RPA at the same structures, 36 barriers of defects with H were on average 12% lower in r²SCAN, and 7 to 8% in HSE06 and DD-PBE0, while HISS's scattered by 12%. For 24 of bare vacancies, the root mean square difference was 5% in HSE06 and DD-PBE0, 10% in r²SCAN and 14% in HISS.", "lab_check": "We found no measured barrier or rate that is known to be this defect's, so these values are unchecked. Models of films' anneals and transistors' drift that were built on like calculations have missed their tests against measurements.", "cell": {"atoms": "In18 Ga36 Zn18 O99", "side_Å": 13.03, "film's_density_g/cm³": 5.66}, "site": "cell 5, site 157 (In2GaZn), an O that was chosen at random, apart from its cell's others", "charges": [{"charge": "0", "start": {"vacant_O_site_in_the_perfect_film": {"its_metals_(and_how_many_O_each_has)": "Zn at 1.99 Å (4 O), In at 2.16 Å (6 O), Ga at 2.18 Å (5 O), In at 2.23 Å (6 O)", "Bader_charge_e": -1.33, "electron's_potential_energy_over_the_mean_at_O_eV": 0.48}, "hydrogen_is": "two H on metals", "hydrogen": [{"nearest_O_Å": 2.637, "its_metals": "Zn at 1.62 Å (3 O), In at 1.80 Å (5 O)", "other_H_Å": 1.9, "Bader_charge_e": -0.46}, {"nearest_O_Å": 2.412, "its_metals": "Ga at 1.70 Å (4 O), In at 1.86 Å (5 O)", "other_H_Å": 1.9, "Bader_charge_e": -0.45}]}, "search": "31 relaxations at neighbouring places, 29 NEBs and 36 saddles", "hops": [{"hop": "H moves among the metals", "saddles_on_the_way": 1, "H_moves_Å": [0.61, 3.48], "film's_change": {"furthest_move": "O by 1.02 Å", "move_over_0.5_Å": "5 O and 1 Ga", "bonds_broken": "2 Ga–O and 1 Zn–O", "bonds_made": "1 In–O, 1 Ga–O and 1 Zn–O"}, "saddle": {"its_unstable_mode_moves_most": "H", "hydrogen": [{"nearest_O_Å": 2.779, "its_metals": "Zn at 1.69 Å (3 O), In at 1.90 Å (5 O)", "other_H_Å": 2.527, "Bader_charge_e": -0.48}, {"nearest_O_Å": 2.386, "its_metals": "Ga at 1.57 Å (4 O)", "other_H_Å": 2.527, "Bader_charge_e": -0.41}], "atoms_within_3.5_Å_of_the_moving_H_xyz": "H 0.00 0.00 0.00; Ga 0.95 0.88 -0.89; O 1.74 -1.07 -1.24; O 0.01 2.43 -0.10; O -2.31 -0.57 0.74; O 0.18 -2.40 0.67; H 1.42 0.93 1.87; Ga 0.17 -2.14 -1.42; Ga -1.29 -1.83 1.59; Zn 0.22 2.12 1.75; In 2.16 -1.61 0.81; O 0.85 1.44 -2.61; O -1.22 1.23 2.71; O 2.68 1.71 -0.60; O -1.63 -2.51 -1.40; Ga -2.71 0.94 1.68; Zn -3.09 -1.24 -1.00", "imaginary_wavenumber_cm⁻¹": 141}, "end": {"hydrogen_is": "two H on metals", "hydrogen": [{"nearest_O_Å": 2.696, "its_metals": "Zn at 1.73 Å (3 O), In at 1.96 Å (5 O)", "other_H_Å": 4.66, "Bader_charge_e": -0.49}, {"nearest_O_Å": 2.635, "its_metals": "Ga at 1.53 Å (4 O), Zn at 2.25 Å (5 O)", "other_H_Å": 4.66, "Bader_charge_e": -0.35}]}, "end_over_the_start_eV": {"r²SCAN": -0.55, "HSE06": -0.52, "DD-PBE0": -0.49, "HISS": -0.46, "HSE06, relaxed": -0.52}, "barrier_eV": {"r²SCAN": 0.26, "HSE06": 0.27, "DD-PBE0": 0.28, "HISS": 0.3, "HSE06, relaxed": 0.26}, "barrier's_range_across_methods": {"eV": 0.04, "percent_of_their_mean": 15}, "zero-point_change_eV": -0.05, "rates": {"100 °C": {"prefactor_THz": 64.0, "log10_of_the_rate_per_second": {"r²SCAN": 10.2, "HSE06": 10.2, "DD-PBE0": 10.1, "HISS": 9.7, "HSE06, relaxed": 10.2}, "range_in_decades": 0.6, "H's_rate_over_D's": 1.4}, "250 °C": {"prefactor_THz": 51.0, "log10_of_the_rate_per_second": {"r²SCAN": 11.2, "HSE06": 11.2, "DD-PBE0": 11.1, "HISS": 10.8, "HSE06, relaxed": 11.2}, "range_in_decades": 0.4, "H's_rate_over_D's": 1.3}, "400 °C": {"prefactor_THz": 46.0, "log10_of_the_rate_per_second": {"r²SCAN": 11.7, "HSE06": 11.7, "DD-PBE0": 11.6, "HISS": 11.4, "HSE06, relaxed": 11.7}, "range_in_decades": 0.3, "H's_rate_over_D's": 1.3}}}, {"hop": "H moves among the metals", "saddles_on_the_way": 2, "H_moves_Å": [3.2, 1.35], "film's_change": {"furthest_move": "Zn by 1.07 Å", "move_over_0.5_Å": "1 Zn and 2 O", "bonds_broken": "2 Zn–O", "bonds_made": "3 Zn–O"}, "saddle": {"its_unstable_mode_moves_most": "H", "hydrogen": [{"nearest_O_Å": 2.325, "its_metals": "Zn at 1.60 Å (3 O), Zn at 2.03 Å (3 O)", "other_H_Å": 2.507, "Bader_charge_e": -0.44}, {"nearest_O_Å": 2.675, "its_metals": "Zn at 1.94 Å (3 O), In at 2.06 Å (5 O), In at 2.17 Å (5 O)", "other_H_Å": 2.507, "Bader_charge_e": -0.51}], "atoms_within_3.5_Å_of_the_moving_H_xyz": "H 0.00 0.00 0.00; Zn 0.32 0.90 1.29; Zn -1.81 -0.67 0.63; O 0.69 -1.09 -1.94; O -1.74 1.18 1.29; H -0.74 -2.29 0.69; O -2.27 -0.77 -1.24; Ga 0.45 0.62 -2.65; O 2.10 -1.33 1.37; O 2.20 1.64 1.10; O 0.03 -0.06 2.96; O 1.29 2.06 -1.71; Ga -1.03 -1.80 -2.20; In 2.38 -1.75 -0.63; In 0.43 -2.08 2.38; Ga 2.78 1.72 -0.68; O -1.18 1.52 -2.84", "imaginary_wavenumber_cm⁻¹": 144}, "end": {"hydrogen_is": "two H on metals", "hydrogen": [{"nearest_O_Å": 2.43, "its_metals": "Zn at 1.71 Å (4 O), Ga at 1.79 Å (4 O)", "other_H_Å": 3.279, "Bader_charge_e": -0.47}, {"nearest_O_Å": 2.76, "its_metals": "Zn at 1.76 Å (3 O), In at 1.97 Å (5 O)", "other_H_Å": 3.279, "Bader_charge_e": -0.5}]}, "end_over_the_start_eV": {"r²SCAN": 0.44, "HSE06": 0.43, "DD-PBE0": 0.4, "HISS": 0.38, "HSE06, relaxed": 0.43}, "barrier_eV": {"r²SCAN": 0.69, "HSE06": 0.65, "DD-PBE0": 0.64, "HISS": 0.62, "HSE06, relaxed": 0.65}, "barrier's_range_across_methods": {"eV": 0.07, "percent_of_their_mean": 10}, "zero-point_change_eV": -0.07, "other_saddles_that_slow_it": [{"over_r²SCAN's_highest_eV": {"r²SCAN": -0.03, "HSE06": -0.04, "DD-PBE0": -0.02, "HISS": 0.0}, "imaginary_wavenumber_cm⁻¹": 68, "zero-point_change_eV": -0.05, "prefactor_THz": {"100 °C": 77.0, "250 °C": 57.0, "400 °C": 49.0}}], "rates": {"100 °C": {"prefactor_THz": 330.0, "log10_of_the_rate_per_second": {"r²SCAN": 4.8, "HSE06": 5.4, "DD-PBE0": 5.5, "HISS": 5.4, "HSE06, relaxed": 5.4}, "range_in_decades": 0.7, "H's_rate_over_D's": 1.8}, "250 °C": {"prefactor_THz": 220.0, "log10_of_the_rate_per_second": {"r²SCAN": 7.2, "HSE06": 7.7, "DD-PBE0": 7.7, "HISS": 7.7, "HSE06, relaxed": 7.7}, "range_in_decades": 0.5, "H's_rate_over_D's": 1.5}, "400 °C": {"prefactor_THz": 180.0, "log10_of_the_rate_per_second": {"r²SCAN": 8.6, "HSE06": 8.9, "DD-PBE0": 9.0, "HISS": 8.9, "HSE06, relaxed": 8.9}, "range_in_decades": 0.4, "H's_rate_over_D's": 1.3}}, "notes": ["Its rates, and H's over D's (in r²SCAN), count the other saddle given too, while the barrier and the prefactor beside them are those of r²SCAN's highest alone. A height over it is from single points at both saddles, as the search left them, with spin tested only at a narrow gap. Relaxed HSE06 takes HSE06's."]}, {"hop": "from two H on metals to H₂", "saddles_on_the_way": 1, "H_moves_Å": [2.07, 1.71], "film's_change": {"furthest_move": "O by 0.69 Å", "move_over_0.5_Å": "1 O", "bonds_broken": "1 Zn–O", "bonds_made": "1 Zn–O"}, "saddle": {"its_unstable_mode_moves_most": "H", "hydrogen": [{"nearest_O_Å": 2.542, "its_metals": "Zn at 1.90 Å (3 O), In at 2.26 Å (5 O), In at 2.39 Å (5 O)", "other_H_Å": 0.866, "Bader_charge_e": -0.01}, {"nearest_O_Å": 2.332, "its_metals": "In at 2.05 Å (5 O), Ga at 2.15 Å (4 O)", "other_H_Å": 0.866, "Bader_charge_e": -0.24}], "atoms_within_3.5_Å_of_the_moving_H_xyz": "H 0.00 0.00 0.00; H -0.29 -0.49 -0.65; Zn -0.74 1.70 0.40; In 1.26 0.53 1.80; In 1.05 -2.04 -0.68; O -1.18 1.66 -1.52; Ga -0.02 0.55 -2.51; O 1.53 -1.71 1.48; O -2.31 0.85 1.24; O 1.63 1.38 -2.12; O 0.33 -1.30 -2.74; O -0.96 -2.81 -0.80; O -1.76 -1.93 1.89; Ga -2.45 -2.30 0.18; Ga -1.78 0.10 2.87; O 3.01 -1.38 -0.83; O 3.13 1.10 0.93; O -0.06 -0.35 3.47", "imaginary_wavenumber_cm⁻¹": 468}, "end": {"hydrogen_is": "H₂", "hydrogen": [{"nearest_O_Å": 2.408, "its_metals": "Zn at 2.19 Å (3 O)", "other_H_Å": 0.748, "Bader_charge_e": -0.12}, {"nearest_O_Å": 1.974, "other_H_Å": 0.748, "Bader_charge_e": 0.05}], "trapped_electrons": {"of_the_highest_filled_level": "In with 5 O has 20% (and gains 0.68 e), Zn with 3 O has 17% (and gains 0.35 e)", "closest_of_those_metals": "In–Zn at 2.65 Å, against 3.13 in the perfect film"}}, "end_over_the_start_eV": {"r²SCAN": 0.89, "HSE06": 0.88, "DD-PBE0": 0.92, "HISS": 1.02, "HSE06, relaxed": 0.88}, "barrier_eV": {"r²SCAN": 1.27, "HSE06": 1.36, "DD-PBE0": 1.43, "HISS": 1.61, "HSE06, relaxed": 1.36}, "barrier's_range_across_methods": {"eV": 0.33, "percent_of_their_mean": 24}, "zero-point_change_eV": -0.07, "rates": {"100 °C": {"prefactor_THz": 140.0, "log10_of_the_rate_per_second": {"HSE06": -4.2, "DD-PBE0": -5.2, "HISS": -7.5, "HSE06, relaxed": -4.2}, "range_in_decades": 3.3, "H's_rate_over_D's": 1.6}, "250 °C": {"prefactor_THz": 100.0, "log10_of_the_rate_per_second": {"HSE06": 0.9, "DD-PBE0": 0.2, "HISS": -1.5, "HSE06, relaxed": 0.9}, "range_in_decades": 2.4, "H's_rate_over_D's": 1.5}, "400 °C": {"prefactor_THz": 92.0, "log10_of_the_rate_per_second": {"HSE06": 3.8, "DD-PBE0": 3.3, "HISS": 1.9, "HSE06, relaxed": 3.8}, "range_in_decades": 1.9, "H's_rate_over_D's": 1.4}}, "notes": ["At the saddle, in r²SCAN, the highest filled level lies over the conduction edge or within 0.3 eV of it, so in a larger cell the band may take its electrons."]}]}], "note_on_the_runs": "A run of rough relaxations has up to four, with the time of all and the steps of the longest.", "run_times": ["rough r²SCAN relaxations of a search, in our DFT code, 8 runs (172 atoms): 235 to 674 s each on 8 vCPUs (AMD EPYC).", "rough r²SCAN bands, with their saddles and descents, in our DFT code, 29 runs (172 atoms): 134 to 2,205 s each on 8 vCPUs (AMD EPYC, Intel Xeon).", "r²SCAN saddle search and single point, in our DFT code, 3 runs (172 atoms): 332 to 342 s each on 8 vCPUs (AMD EPYC).", "single points in HSE06, DD-PBE0, HISS, with the search for lower states, in our DFT code, 6 runs (172 atoms): 41 to 101 s each on one H200.", "HSE06 saddle search and single point, in our DFT code, 3 runs (172 atoms): 27 to 40 s each on one H200.", "r²SCAN relaxation and single point, in our DFT code, 3 runs (172 atoms): 281 to 361 s each on 8 vCPUs (AMD EPYC).", "HSE06 relaxation and single point, in our DFT code, 3 runs (172 atoms): 20 to 36 s each on one H200.", "the whole cell's rough r²SCAN force constants, by finite differences, in our DFT code, 4 runs (172 atoms): 189 to 205 s each on one H200.", "the whole cell's rough r²SCAN force constants, by finite differences, in our DFT code (172 atoms): 179 s on one H100.", "single points in r²SCAN, HSE06, DD-PBE0, HISS, with the search for lower states, in our DFT code, 2 runs (172 atoms): 41 to 44 s each on one H100."]}